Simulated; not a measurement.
{"reaction": "RuHCl(CO)3 + BH3 → RuH2(CO)3 + BH2Cl", "what": "Exchange of ligands in the gas: Cl on Ru changes places with H on the B of BH3.", "about": "One reaction of two uncharged molecules in the gas. The first is a precursor for atomic layer or chemical vapour deposition, a fragment of one or the product of its earlier exchanges, and the other a co-reactant, etchant, by-product or radical that it may meet. Such reactions run where doses overlap, and are only analogues of those on a surface. The reaction was listed by rule, so the same pair may react faster in another way, and its molecules may never have been made. Each is taken as a monomer, though some, such as BH3 and many of Al's, dimerise. Formulas show which atoms are joined, and no multiple bonds.", "method": {"program": "PySCF 2.15.1, in Gaussian basis sets with density fitting. Elements beyond Kr have scalar-relativistic core potentials, and lighter ones no relativity.", "search": "The learned potential OrbMol-v2 searched each molecule's shapes, conformers and spins. It sought the path from random guesses with the bonds half made, and by drawing the free molecules together, and followed each saddle down on both sides. Isomers of one complex are taken to interconvert freely.", "structures": "The lowest few forms of each molecule and the lowest path's saddles were relaxed in ωB97X-D3(BJ), in def2-TZVP with def2-SVP on C and H. So were that path's intermediates, and the reactants' complex and the deepest one where the potential binds them by over 34 kJ/mol, in one whole spin. That functional also gave the harmonic vibrations (by finite differences), the dipoles, the Mayer bond orders and the Hirshfeld charges, whose free atoms are spherical, spin-restricted Hartree–Fock ones.", "energies": "Single points on those structures in def2-TZVPD, with no counterpoise correction. ωB97M-V is the main method, and each molecule has the spin that is lowest in it. Open shells are unrestricted, and so is a singlet saddle, pair's complex or molecule with a partly filled d shell, where ωB97X-D3(BJ) finds that lower. Those states were tested for stability only in that functional, from which the others start. The d⁰ molecules of Cr, Ru and Os were tested too, unless a doubt says otherwise, but are taken as open shells only where all four functionals prefer that by 8 kJ/mol or more, since exact exchange favours it. Other singlet molecules are restricted and untested. r²SCAN has no exact exchange, and usually puts barriers too low. Spin–orbit coupling is left out, but for the levels of free O, OH and halogen atoms, which are from separate first-order PBE0 runs in our DFT code.", "CCSD(T)": "On restricted Hartree–Fock orbitals with a frozen core, in def2-TZVPP, plus MP2's change on going to def2-QZVPP. It isn't extrapolated to a complete basis. Transition metals' outer s and p shells, and the d shells of Ga to Br and In to I, are correlated in these valence bases with no counterpoise correction, which overbinds their saddles and complexes (by up to 26 kJ/mol, or 39%, in a few tests in MP2).", "thermal_terms": "Ideal gases at 1 bar, of rigid rotors with unscaled harmonic vibrations, each in one conformer. The entropy of modes under about 100 cm⁻¹ is damped by Grimme's formula. All the methods share these terms.", "rates": "Transition-state theory from the free reactants over each saddle, with Eckart's tunnelling. That is in series with their meeting, as hard spheres 5 Å across, and with the products' parting, by detailed balance with such a meeting (or for a single product, with its falling apart at kT/h). They're forward rates, in the limit of high pressure, with any complex in a steady state. An error of 10 kJ/mol changes one eightfold at 300 °C. The shared entropies' error can be tenfold too, and isn't in the spread."}, "known_errors": ["Against measurements on small molecules, ωB97M-V missed three of our five marks. Its reaction enthalpies are off by 7 kJ/mol on average (8%) in 27 cases with no transition metal, which passed, and by 20 (24%) in 14 with one, which missed. Its 16 rates of abstraction are off threefold on average, which passed. Its 12 other rates are off twentyfold, and their changes between like cases by 106%, which missed. The worst are its only two of transition metals: Ti(NMe2)4 with NH3 is ten million times too slow, for no known reason, and Fe(CO)4 with H2, which changes spin, 20,000 times too fast. Its 20 activation energies are off by 7 kJ/mol (42%), which missed. In that order CCSD(T), which lacks that Ti case, is off by 6%, 16%, elevenfold, eightfold and 21%. Four more cases have no calculated rate. Nearly all the rates are of silanes and germanes, and none is of Mo, W, Ru, Rh or Ir, nor of an exchange between centres, a silylation, an addition to an oxo or a transfer of O.", "In 47 random cases with a rate, most of them small, a separate search from other random starts gave one over ten times higher in 1 (2%), by 300,000 times, and over ten times lower in 2.", "DFT refines only the potential's lowest saddle for a stage, unless that fails. "], "molecules": {"RuHCl(CO)3": {"spin": "singlet", "reacting_bonds": ["Ru–Cl 2.33 Å, order 0.82"], "charges_e": ["Ru +0.27"], "dipole_D": 3.08, "symmetry_number": 1}, "BH3": {"spin": "singlet", "reacting_bonds": ["B–H 1.20 Å, order 0.98"], "charges_e": ["B +0.18"], "dipole_D": 0.0, "symmetry_number": 6}, "RuH2(CO)3": {"spin": "singlet", "reacting_bonds": ["Ru–H 1.54 Å, order 0.90"], "charges_e": ["Ru +0.21"], "dipole_D": 1.45, "symmetry_number": 1}, "BH2Cl": {"spin": "singlet", "reacting_bonds": ["B–Cl 1.74 Å, order 1.32"], "charges_e": ["B +0.17"], "dipole_D": 0.64, "symmetry_number": 2}}, "reaction_enthalpy_at_298_K_kJ_mol": {"ωB97M-V": -7.6, "PW6B95-D3(BJ)": -7.5, "PBE0-D3(BJ)": -12.4, "r²SCAN-D4": -10.6, "CCSD(T)": -1.9, "range": "10.5 kJ/mol, of values near zero", "signs": "too near zero to tell"}, "of_which_zero_point_kJ_mol": 1.3, "reaction_entropy_at_298_K_J_mol_K": 15.5, "ωB97M-V_reaction_free_energy_at_1_bar_kJ_mol": {"100 °C": -13.7, "200 °C": -15.6, "300 °C": -17.5, "400 °C": -19.5}, "paths": [{"whole_spin": "singlet", "tries": 64, "path": "The lowest found. A lower one may exist.", "stages": [{"no_barrier": "On the potential the free reactants can fall together into an intermediate with both the old and the new bonds with no barrier. ωB97X-D3(BJ) single points at 23 places on that approach, from +3 to -155 kJ/mol over those molecules in their lowest spins, show none over 4 kJ/mol, though one between two of them wouldn't show, and that functional and basis tend to bind more than ωB97M-V does."}, {"no_barrier": "On the potential the free products can fall together into an intermediate with both the old and the new bonds with no barrier. ωB97X-D3(BJ) single points at 22 places on that approach, from +3 to -161 kJ/mol over those molecules in their lowest spins, show none over 4 kJ/mol, though one between two of them wouldn't show, and that functional and basis tend to bind more than ωB97M-V does."}], "lowest_complexes_found": [{"what": "an intermediate with both the old and the new bonds", "enthalpy_over_the_free_reactants_at_298_K_kJ_mol": {"ωB97M-V": -153.8, "PW6B95-D3(BJ)": -152.3, "PBE0-D3(BJ)": -160.4, "r²SCAN-D4": -154.3, "range": "8.1 kJ/mol, 5% of their mean size", "signs": "agree"}, "entropy_at_298_K_J_mol_K": -159.8, "parting": ["Ru–Cl 2.47 Å, order 0.49", "B–H 1.37 Å, order 0.49"], "forming": ["Ru–H 1.73 Å, order 0.42", "B–Cl 1.90 Å, order 0.82"], "other_bonds_between_the_two": ["Ru–B 2.46 Å, order 0.22"], "charge_on_the_first_reactants_atoms_e": 0.23}, {"what": "the reactants' complex", "enthalpy_over_the_free_reactants_at_298_K_kJ_mol": {"ωB97M-V": -64.2, "PW6B95-D3(BJ)": -61.7, "PBE0-D3(BJ)": -70.0, "r²SCAN-D4": -72.5, "range": "10.8 kJ/mol, 16% of their mean size", "signs": "agree"}, "entropy_at_298_K_J_mol_K": -153.3, "parting": ["Ru–Cl 2.36 Å, order 0.91", "B–H 1.28 Å, order 0.71"], "forming": ["Ru–H 1.87 Å, order 0.27", "B–Cl 4.05 Å, order 0.00"], "other_bonds_between_the_two": ["Ru–B 2.26 Å, order 0.54"], "charge_on_the_first_reactants_atoms_e": 0.15}]}], "rates": {"no_saddle": "The methods enter only by the reaction's free energy, so their agreement says nothing of the rate's error.", "°C": [100, 200, 300, 400], "log10_rate_constant_cm3_per_molecule_and_s": {"ωB97M-V": [-9.2, -9.2, -9.1, -9.1], "PW6B95-D3(BJ)": [-9.2, -9.2, -9.1, -9.1], "PBE0-D3(BJ)": [-9.2, -9.2, -9.1, -9.1], "r²SCAN-D4": [-9.2, -9.2, -9.1, -9.1], "CCSD(T)": [-9.3, -9.2, -9.2, -9.1], "range": [0.1, 0.0, 0.1, 0.0]}, "ωB97M-V_log10_chance_per_collision": [0.0, 0.0, 0.0, 0.0], "ωB97M-V_limited_at_300_°C_by": "the reactants' meeting, so this is only a ceiling, and the need to line up can make the real rate far lower"}, "doubts": ["Some of these results are doubtful; see the notes after them."], "notes_on_the_results": {"doubts": ["At 100 °C and 1 bar a complex's free energy in ωB97M-V is 80 kJ/mol under both the free reactants' and the products'. So once collisions have cooled it the pair can be held there, and the products may come far more slowly than this rate, which counts only free reactants."]}, "run_times": ["search over shapes, conformers and spins, with the learned potential OrbMol-v2, 4 runs (4 to 9 atoms): 12 to 45 s each on 4 vCPUs (AMD EPYC).", "ωB97X-D3(BJ) relaxations and vibrations, and single points in four functionals, in PySCF, 2 runs (9 atoms): 298 to 597 s each on 8 vCPUs (AMD EPYC).", "ωB97X-D3(BJ) relaxations and vibrations, and single points in four functionals, in PySCF, 2 runs (4 atoms): 14 to 18 s each on 4 vCPUs (AMD EPYC).", "search for a reaction's path, with the learned potential OrbMol-v2 (13 atoms): 343 s on 16 vCPUs (AMD EPYC).", "ωB97X-D3(BJ) single points along a path, in PySCF, 2 runs (13 atoms): 1,155 to 1,159 s each on 8 vCPUs (AMD EPYC).", "ωB97X-D3(BJ) relaxation of a complex, its vibrations, and single points in four functionals, in PySCF, 2 runs (13 atoms): 1,337 to 1,376 s each on 8 vCPUs (AMD EPYC, Intel Xeon).", "CCSD(T) in a triple-zeta basis, and MP2 in that and a quadruple-zeta one, in PySCF, 2 runs (9 atoms): 845 to 1,111 s each on 16 vCPUs (AMD EPYC).", "CCSD(T) in a triple-zeta basis, and MP2 in that and a quadruple-zeta one, in PySCF, 2 runs (4 atoms): 5 to 42 s each on 4 vCPUs (AMD EPYC)."]}